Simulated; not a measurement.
{"material": "P4/nmm LaCuOS(001) on P-3m1 Pr₂O₂Se(01-11)", "family": "junctions of semiconductors and insulators", "design": {"substrate": "Pr2O2Se", "film": "LaCuOS", "fit": 1}, "method": "One abrupt interface between two stoichiometric slabs in vacuum, at 0 K, with the film strained to the substrate. Indices are on the axes of each space group's standard setting. Each crystal was relaxed beforehand in r²SCAN+rVV10 in VASP. The learned potential PET-MAD ranked its faces and endings, and with D3 chose the arrangement, and but for magnetic metals and some other magnets set the film's thinning and inner displacements and each slab's far face, which DFT holds as they are. r²SCAN+rVV10 in our DFT code (PAW, 480 eV, dipole correction) relaxed up to 6 Å on each side of the interface, and the same atoms of each slab alone, for up to three pairs of endings. The values are those of the pair with the highest work of separation less the cost of its two cuts, which is the potential's less what the bare slabs gain in DFT. Band edges are those of the unstrained bulk crystals in HSE06, plus any spin–orbit shift from r²SCAN in VASP, lined up by the atoms' potentials in each slab's middle, and followed to the interface along any field there.", "check_against_measurements": {"summary": "The valence offsets were compared with published measurements on 103 pairs, whatever face was measured, and the conduction offsets on 40, many of them derived from measured gaps. They were 0.91 and 0.93 eV off (root mean square). Half of the valence offsets were within 0.38 eV, but 19 missed by over 1 eV, and the worst by 3.9 eV. Sorted afterwards, those with a face that is said to be made neutral by a partly filled plane, or with a warning of a field, did no better than predicting no change, and those with a gap of over 6 eV were about 1.2 eV off. The work and the dipole are unchecked. About a fifth of the library was added after this comparison: most of its magnets, ordered alloys and semimetals, every crystal of over 24 atoms, and those with Pr, Nd or a noble gas.", "properties": {"valence offset": {"bar": "missed, with a mean error in a change of 0.92 eV, against a bar of 0.35 and 1.76 for predicting no change", "least_change_taken_as_resolved": "0.95 eV"}, "conduction offset": {"bar": "missed, with a mean error in a change of 0.70 eV, against a bar of 0.35 and 1.42 for predicting no change", "least_change_taken_as_resolved": "0.95 eV"}}}, "warnings": ["The 4f electrons of Pr are held in the core, as for a trivalent atom, by pslibrary's PAW files with an added f projector that was set by agreement with VASP.", "In real Pr₂O₂Se, 4f levels can lie inside this gap, which may then be narrower, and neither code has them.", "Nothing tests how far the two crystals would react in time, or whether this interface could be grown. Other faces, endings or oxygen contents can give very different values."], "caution": "Some of these results are doubtful; see the notes after them.", "substrate": {"formula": "Pr2O2Se", "space_group": "P-3m1", "lattice_lengths_A": [4.028, 4.028, 7.082], "face": "(01-11)", "cells_in_the_ending": 1, "outer_planes_before_relaxing": "O, Pr₂Se at 0.9 Å, O at 1.8 Å", "on_the_relaxed_bare_face": "each element's outermost atom lies at a depth of 0.0 Å for O, 0.5 Å for Se and 0.6 Å for Pr", "hse06_gap_eV": 3.0, "r2scan_rvv10_gap_without_spin_orbit_coupling_eV": 2.47, "spin_orbit_coupling_included": true, "bare_ionisation_energy_eV": 5.22, "bare_electron_affinity_eV": 2.21}, "film": {"formula": "LaCuOS", "space_group": "P4/nmm", "lattice_lengths_A": [3.965, 3.965, 8.464], "face": "(001)", "cells_in_the_ending": 1, "outer_planes_before_relaxing": "Cu, S at 1.3 Å, La at 3.0 Å (the cut goes through a plane of Cu₂, and leaves it partly filled, with Cu)", "on_the_relaxed_bare_face": "each element's outermost atom lies at a depth of 0.0 Å for Cu, 0.8 Å for S, 2.5 Å for La and 3.8 Å for O", "note": "The lattice lengths are the unstrained crystal's, and the bare levels the strained film's.", "hse06_gap_eV": 2.86, "r2scan_rvv10_gap_without_spin_orbit_coupling_eV": 1.91, "spin_orbit_coupling_included": true, "bare_ionisation_energy_eV": 5.02, "bare_electron_affinity_eV": 2.17}, "fit": "4 cells of LaCuOS(001) on 2 of Pr₂O₂Se(01-11), with [100] along [2-1-10], in 63.6 Å² and 156 atoms; the film is strained by +1.6% and −0.4% in the plane and −0.7% along its normal", "values": {"valence_offset_eV": 0.78, "conduction_offset_eV": 0.63, "work_of_separation_J_per_m2": 1.33, "shortest_distance_across_A": 1.97, "interface_dipole_eV": 0.58, "alignment": "staggered (type II), with the lower conduction edge in Pr₂O₂Se and the higher valence edge in LaCuOS"}, "standard_errors": {}, "definitions": {"valence_offset_eV": "The film's valence edge less the substrate's.", "conduction_offset_eV": "The film's conduction edge less the substrate's.", "work_of_separation_J_per_m2": "The energy to part the interface into two relaxed slabs, with the film still strained.", "shortest_distance_across_A": "The shortest distance between an atom of the substrate and one of the film.", "interface_dipole_eV": "How far joining raises the film's levels against the substrate's, from where a common vacuum level puts them."}, "search": ["the learned potential PET-MAD, with D3's dispersion, relaxed 32 placings, and has a work of separation of 1.38 J/m² for this one", "Pr₂O₂Se ends, before relaxing and in one cell of its face, in O, Pr₂Se at 0.9 Å, O at 1.8 Å", "LaCuOS ends, before relaxing and in one cell of its face, in Cu, S at 1.3 Å, La at 3.0 Å (the cut goes through a plane of Cu₂, and leaves it partly filled, with Cu)", "the potential has no spin, and was given La in place of Pr"], "other_endings": [], "bonding": "shortest distance across 1.97 Å (Cu–O, the film's atom first); contacts within 1.17 times their covalent radii and 0.7 Å of both atoms' shortest: Cu–O 3.1 per nm² at 1.97 Å, Cu–Se 3.1 per nm² at 2.37 Å, S–Pr 6.3 per nm² at 3.25–3.41 Å", "structure": {"cell_A": [[4.028, 0.0, 0.0], [0.0, 15.789, 0.0], [0.0, 0.0, 57.6]], "symbols": "O Pr Se Pr O O Pr Se Pr O O Pr Se Pr O O Pr Se Pr O O Pr Se Pr O O Pr Se Pr O O Pr Se Pr O O Pr Se Pr O O Pr Se Pr O O Pr Se Pr O O Pr Se Pr O O Pr Se Pr O Cu S La O O La S Cu Cu S La O O La S Cu Cu S La O O La S Cu Cu S La O O La S Cu Cu S La O O La S Cu Cu S La O O La S Cu Cu S La O O La S Cu Cu S La O O La S Cu Cu S La O O La S Cu Cu S La O O La S Cu Cu S La O O La S Cu Cu S La O O La S Cu", "substrate_atoms": 60, "positions_from_the_learned_potential_A": [[4.03, 3.28, 7.18], [2.01, 2.22, 7.73], [2.01, 7.69, 7.69], [4.03, 5.37, 8.12], [2.01, 4.35, 8.91], [2.01, 1.7, 10.09], [4.02, 0.62, 10.86], [4.03, 6.19, 11.04], [2.01, 3.83, 11.22], [0.0, 2.76, 11.98], [4.03, 0.14, 13.28], [0.0, 6.97, 14.05], [2.01, 4.63, 14.19], [4.03, 2.28, 14.34], [2.01, 1.22, 15.11], [4.03, 6.49, 16.41], [2.01, 5.43, 17.18], [0.0, 3.08, 17.32], [2.01, 0.74, 17.47], [2.01, 7.57, 18.24], [2.02, 4.98, 19.57], [0.0, 3.9, 20.34], [2.01, 1.56, 20.52], [2.02, 7.12, 20.62], [0.01, 6.06, 21.41], [0.0, 3.42, 22.69], [2.02, 2.4, 23.5], [0.03, 0.08, 23.69], [0.02, 5.61, 23.78], [2.01, 4.55, 24.34], [2.01, 11.18, 7.18], [4.02, 10.11, 7.73], [4.03, 15.58, 7.69], [2.01, 13.26, 8.12], [4.03, 12.24, 8.91], [4.03, 9.6, 10.09], [2.01, 8.52, 10.86], [2.01, 14.08, 11.04], [4.03, 11.73, 11.22], [2.01, 10.65, 11.98], [2.01, 8.03, 13.28], [2.01, 14.86, 14.05], [0.0, 12.52, 14.19], [2.01, 10.18, 14.34], [0.0, 9.11, 15.11], [2.01, 14.38, 16.41], [0.0, 13.32, 17.18], [2.01, 10.98, 17.32], [4.03, 8.64, 17.47], [0.0, 15.47, 18.24], [4.02, 12.87, 19.57], [2.0, 11.79, 20.34], [4.03, 9.45, 20.52], [4.02, 15.01, 20.62], [2.01, 13.95, 21.41], [2.0, 11.32, 22.69], [4.01, 10.29, 23.51], [1.97, 7.97, 23.68], [1.98, 13.51, 23.78], [4.03, 12.45, 24.33], [0.98, 13.95, 50.42], [0.99, 11.98, 49.63], [3.01, 13.96, 47.89], [0.99, 13.96, 46.68], [3.01, 11.99, 46.63], [0.99, 11.99, 45.39], [3.01, 13.96, 43.81], [0.99, 13.96, 42.47], [3.01, 11.99, 42.47], [0.99, 11.99, 41.14], [3.01, 13.96, 39.52], [0.99, 13.96, 38.28], [3.01, 11.99, 38.26], [0.99, 11.99, 37.01], [3.01, 13.96, 35.4], [0.99, 13.96, 34.07], [3.01, 11.99, 34.06], [0.99, 11.99, 32.73], [3.0, 13.97, 31.12], [0.98, 13.97, 29.91], [3.03, 11.99, 29.86], [1.03, 11.99, 28.64], [2.69, 14.01, 26.95], [3.29, 12.03, 26.13], [0.98, 10.01, 50.42], [0.99, 8.03, 49.63], [3.01, 10.02, 47.89], [0.99, 10.02, 46.68], [3.01, 8.04, 46.63], [0.99, 8.04, 45.39], [3.01, 10.02, 43.81], [0.99, 10.02, 42.47], [3.01, 8.04, 42.47], [0.99, 8.04, 41.14], [3.01, 10.02, 39.52], [0.99, 10.02, 38.28], [3.01, 8.04, 38.26], [0.99, 8.04, 37.01], [3.01, 10.02, 35.4], [0.99, 10.02, 34.07], [3.01, 8.04, 34.06], [0.99, 8.04, 32.73], [3.04, 10.01, 31.12], [1.03, 10.01, 29.9], [3.04, 8.05, 29.84], [1.03, 8.04, 28.61], [3.19, 9.99, 26.89], [2.92, 8.02, 25.86], [0.98, 6.06, 50.42], [0.99, 4.09, 49.63], [3.01, 6.07, 47.89], [0.99, 6.07, 46.68], [3.01, 4.1, 46.63], [0.99, 4.1, 45.39], [3.01, 6.07, 43.81], [0.99, 6.07, 42.47], [3.01, 4.1, 42.47], [0.99, 4.1, 41.14], [3.01, 6.07, 39.52], [0.99, 6.07, 38.28], [3.01, 4.1, 38.26], [0.99, 4.1, 37.01], [3.01, 6.07, 35.4], [0.99, 6.07, 34.07], [3.01, 4.1, 34.06], [0.99, 4.1, 32.73], [3.02, 6.08, 31.12], [1.01, 6.08, 29.91], [2.99, 4.1, 29.86], [0.95, 4.09, 28.64], [3.33, 6.11, 26.94], [2.73, 4.13, 26.14], [0.98, 2.11, 50.42], [0.99, 0.14, 49.63], [3.01, 2.12, 47.89], [0.99, 2.12, 46.68], [3.01, 0.15, 46.63], [0.99, 0.15, 45.39], [3.01, 2.12, 43.81], [0.99, 2.12, 42.47], [3.01, 0.15, 42.47], [0.99, 0.15, 41.14], [3.01, 2.12, 39.52], [0.99, 2.12, 38.28], [3.01, 0.15, 38.26], [0.99, 0.15, 37.01], [3.01, 2.12, 35.4], [0.99, 2.12, 34.07], [3.01, 0.15, 34.06], [0.99, 0.15, 32.73], [2.98, 2.12, 31.13], [0.97, 2.12, 29.9], [2.98, 0.15, 29.85], [0.96, 0.15, 28.61], [2.86, 2.09, 26.91], [3.11, 0.13, 25.86]], "relaxed_positions_A": [[4.03, 3.28, 7.18], [2.01, 2.22, 7.73], [2.01, 7.69, 7.69], [4.03, 5.37, 8.12], [2.01, 4.35, 8.91], [2.01, 1.7, 10.09], [4.02, 0.62, 10.86], [4.03, 6.19, 11.04], [2.01, 3.83, 11.22], [0.0, 2.76, 11.98], [4.03, 0.14, 13.28], [0.0, 6.97, 14.05], [2.01, 4.63, 14.19], [4.03, 2.28, 14.34], [2.01, 1.22, 15.11], [4.03, 6.49, 16.41], [2.01, 5.43, 17.18], [0.0, 3.08, 17.32], [2.01, 0.74, 17.47], [2.01, 7.57, 18.24], [2.02, 4.95, 19.54], [0.0, 3.88, 20.31], [2.01, 1.54, 20.48], [2.02, 7.09, 20.59], [0.0, 6.04, 21.36], [0.01, 3.38, 22.64], [2.04, 2.37, 23.46], [0.04, 0.04, 23.61], [0.02, 5.57, 23.7], [2.01, 4.53, 24.25], [2.01, 11.18, 7.18], [4.02, 10.11, 7.73], [4.03, 15.58, 7.69], [2.01, 13.26, 8.12], [4.03, 12.24, 8.91], [4.03, 9.6, 10.09], [2.01, 8.52, 10.86], [2.01, 14.08, 11.04], [4.03, 11.73, 11.22], [2.01, 10.65, 11.98], [2.01, 8.03, 13.28], [2.01, 14.86, 14.05], [0.0, 12.52, 14.19], [2.01, 10.18, 14.34], [0.0, 9.11, 15.11], [2.01, 14.38, 16.41], [0.0, 13.32, 17.18], [2.01, 10.98, 17.32], [4.03, 8.64, 17.47], [0.0, 15.47, 18.24], [4.02, 12.84, 19.54], [2.01, 11.77, 20.31], [4.03, 9.44, 20.48], [4.02, 14.99, 20.6], [2.01, 13.94, 21.36], [2.0, 11.27, 22.64], [4.0, 10.27, 23.46], [1.97, 7.93, 23.61], [1.99, 13.47, 23.7], [4.03, 12.43, 24.26], [0.99, 13.94, 50.37], [1.0, 11.96, 49.58], [3.02, 13.95, 47.85], [1.0, 13.95, 46.63], [3.02, 11.98, 46.59], [1.0, 11.97, 45.35], [3.01, 13.95, 43.76], [1.0, 13.95, 42.43], [3.01, 11.97, 42.43], [1.0, 11.97, 41.09], [3.01, 13.95, 39.48], [1.0, 13.95, 38.23], [3.01, 11.97, 38.21], [1.0, 11.97, 36.97], [3.01, 13.95, 35.35], [1.0, 13.95, 34.02], [3.01, 11.97, 34.02], [1.0, 11.97, 32.68], [3.01, 13.96, 31.06], [0.98, 13.95, 29.83], [3.04, 11.97, 29.79], [1.05, 11.97, 28.57], [2.69, 13.98, 26.84], [3.29, 12.0, 26.03], [0.99, 9.99, 50.37], [1.0, 8.02, 49.58], [3.02, 10.0, 47.85], [1.0, 10.0, 46.63], [3.02, 8.03, 46.59], [1.0, 8.03, 45.35], [3.01, 10.0, 43.76], [1.0, 10.0, 42.43], [3.01, 8.03, 42.43], [1.0, 8.03, 41.09], [3.01, 10.0, 39.48], [1.0, 10.0, 38.23], [3.01, 8.03, 38.21], [1.0, 8.03, 36.97], [3.01, 10.0, 35.35], [1.0, 10.0, 34.02], [3.01, 8.03, 34.02], [1.0, 8.03, 32.68], [3.04, 9.99, 31.07], [1.03, 9.99, 29.83], [3.05, 8.03, 29.77], [1.04, 8.02, 28.52], [3.21, 9.96, 26.77], [2.98, 7.99, 25.76], [0.99, 6.04, 50.37], [1.0, 4.07, 49.58], [3.02, 6.05, 47.85], [1.0, 6.05, 46.63], [3.02, 4.08, 46.59], [1.0, 4.08, 45.35], [3.01, 6.05, 43.76], [1.0, 6.05, 42.43], [3.01, 4.08, 42.43], [1.0, 4.08, 41.09], [3.01, 6.05, 39.48], [1.0, 6.05, 38.23], [3.01, 4.08, 38.21], [1.0, 4.08, 36.97], [3.01, 6.05, 35.35], [1.0, 6.05, 34.02], [3.01, 4.08, 34.02], [1.0, 4.08, 32.68], [3.02, 6.06, 31.06], [1.02, 6.06, 29.83], [2.99, 4.08, 29.79], [0.96, 4.08, 28.57], [3.35, 6.08, 26.84], [2.74, 4.1, 26.03], [0.99, 2.1, 50.37], [1.0, 0.12, 49.58], [3.02, 2.11, 47.85], [1.0, 2.11, 46.63], [3.02, 0.13, 46.59], [1.0, 0.13, 45.35], [3.01, 2.11, 43.76], [1.0, 2.11, 42.43], [3.01, 0.13, 42.43], [1.0, 0.13, 41.09], [3.01, 2.11, 39.48], [1.0, 2.11, 38.23], [3.01, 0.13, 38.21], [1.0, 0.13, 36.97], [3.01, 2.11, 35.35], [1.0, 2.11, 34.02], [3.01, 0.13, 34.02], [1.0, 0.13, 32.68], [2.99, 2.09, 31.07], [0.97, 2.1, 29.83], [2.98, 0.13, 29.77], [0.97, 0.13, 28.52], [2.82, 2.07, 26.77], [3.06, 0.1, 25.76]], "largest_force_eV_per_A": 0.013}, "notes_on_the_results": {"warnings": ["LaCuOS's bare levels, and so the dipole, are those of its partly filled plane, and may be far from a real surface's. So may the line-up, where the crystals hardly bond."]}, "run_times": ["structure search with the learned potential PET-MAD and D3 (156 atoms): 252 s on 16 vCPUs (AMD EPYC).", "r²SCAN+rVV10 potentials and edges of a bulk crystal in our DFT code, 2 runs (5 to 8 atoms): 4 to 7 s each on 16 vCPUs (AMD EPYC).", "HSE06 band edges of a bulk crystal in our DFT code (5 atoms): 22 s on 16 vCPUs (AMD EPYC).", "HSE06 band edges of a bulk crystal in our DFT code (8 atoms): 9 s on 16 vCPUs (AMD EPYC).", "r²SCAN+rVV10 relaxation of a slab in our DFT code, 3 runs (60 to 156 atoms): 107 to 1,811 s each on 16 vCPUs (Intel Xeon).", "r²SCAN+rVV10 single point of a slab in our DFT code, 3 runs (60 to 156 atoms): 73 to 537 s each on 16 vCPUs (Intel Xeon)."]}